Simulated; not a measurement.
{"series": "Wet etching by H₃O⁺ (hydrolysis), with 3 further water molecules: MH with three M′H₃ groups, one of which leaves", "what_changes": "the elements M and M′", "about": "These values are gathered from the members' own records, and the series may have further members that aren't given here. A pair of members is compared in the methods that have both. The methods disagree on it if two put it in opposite orders, each by more than any stated margin, and it's otherwise too close to tell if one is within that margin. Signs are counted likewise. A percentage is null where the mean size is within the margin. Agreement between methods doesn't show that they're right.", "quantities": [{"quantity": "the free-energy barrier at 25 °C, in kJ/mol, as the largest rise from the separate reactants, their complex or an intermediate", "methods_and_checks": ["Each cluster is a free molecule, whose name gives the bond that breaks after a dash, or as atoms 1 and 2 of its SMILES, and one step's rate isn't a film's etch rate. The functionals' values are def2-TZVPD single points by PySCF 2.15.1, in SMD water unless another continuum is named, on B3LYP-D4's structures, which a learned potential proposed, and with B3LYP-D4's vibrations. Any CCSD(T) is Psi4 1.11's DLPNO, with MP2's correction to the basis limit and ωB97M-V's solvation. The separate reactants are the cluster alone, and the etchant with its waters, each at 1 mol/L but for water, which is pure. Every method's barrier is along the path whose top is the lowest found by ωB97M-V, though it may start from a minimum beside that path, and every method's highest free energy is on that same path, which needn't be the lowest by the other methods. These calculations missed their check against measurements. ωB97M-V's barriers are 13 kJ/mol (17%) off on average for molecules in water, and order 49 of 53 clearly different pairs rightly, but its differences are about as far off as the measured ones are large. Against films' etch rates it's 27 kJ/mol (30%) off for Si, Ge and their compounds, and 44 (54%) too low for metals' oxides. It orders only 24 of 35 clear pairs of films rightly, and wrongly makes nitride faster than silica in dilute HF, and Ge slower than Si in H₂O₂.", {"for": ["SiH(SiH₃)₂–SiH₃", "SiH(GeH₃)₂–GeH₃"], "about": "H₃O⁺ has to stay beside the bond, and one of its own few waters attacks, so its barrier is probably higher than in a bath. "}, "Water's own path also runs in such a bath, so a barrier above water's doesn't mean that this etchant slows the step."], "members": [{"member": "SiH(SiH₃)₂–SiH₃", "note": "Direct.", "PBE0-D3(BJ)": 187.5, "r²SCAN-D4": 183.6, "LC-ωPBE-D3(BJ)": 198.7, "CCSD(T)": 208.4, "ωB97M-V in C-PCM": 200.2}, {"member": "SiH(GeH₃)₂–GeH₃", "note": "Direct.", "ωB97M-V": 170.9, "PBE0-D3(BJ)": 170.7, "r²SCAN-D4": 165.8, "LC-ωPBE-D3(BJ)": 183.9, "ωB97M-V in C-PCM": 193.2}, {"member": "GeH(SiH₃)₂–SiH₃", "note": "Direct.", "ωB97M-V": 208.5, "PBE0-D3(BJ)": 203.9, "r²SCAN-D4": 196.1, "LC-ωPBE-D3(BJ)": 213.6, "ωB97M-V in C-PCM": 207.9}, {"member": "GeH(GeH₃)₂–GeH₃", "note": "Dissociative.", "ωB97M-V": 193.0, "PBE0-D3(BJ)": 187.3, "r²SCAN-D4": 182.2, "LC-ωPBE-D3(BJ)": 197.1, "ωB97M-V in C-PCM": 210.7}]}, {"quantity": "the path's highest free energy above the separate reactants at 25 °C, in kJ/mol", "methods_and_checks": ["Each cluster is a free molecule, whose name gives the bond that breaks after a dash, or as atoms 1 and 2 of its SMILES, and one step's rate isn't a film's etch rate. The functionals' values are def2-TZVPD single points by PySCF 2.15.1, in SMD water unless another continuum is named, on B3LYP-D4's structures, which a learned potential proposed, and with B3LYP-D4's vibrations. Any CCSD(T) is Psi4 1.11's DLPNO, with MP2's correction to the basis limit and ωB97M-V's solvation. The separate reactants are the cluster alone, and the etchant with its waters, each at 1 mol/L but for water, which is pure. Every method's barrier is along the path whose top is the lowest found by ωB97M-V, though it may start from a minimum beside that path, and every method's highest free energy is on that same path, which needn't be the lowest by the other methods. These calculations missed their check against measurements. ωB97M-V's barriers are 13 kJ/mol (17%) off on average for molecules in water, and order 49 of 53 clearly different pairs rightly, but its differences are about as far off as the measured ones are large. Against films' etch rates it's 27 kJ/mol (30%) off for Si, Ge and their compounds, and 44 (54%) too low for metals' oxides. It orders only 24 of 35 clear pairs of films rightly, and wrongly makes nitride faster than silica in dilute HF, and Ge slower than Si in H₂O₂.", {"for": ["SiH(SiH₃)₂–SiH₃", "SiH(GeH₃)₂–GeH₃"], "about": "H₃O⁺ has to stay beside the bond, and one of its own few waters attacks, so its barrier is probably higher than in a bath. "}, "Water's own path also runs in such a bath, so a barrier above water's doesn't mean that this etchant slows the step."], "members": [{"member": "SiH(SiH₃)₂–SiH₃", "PBE0-D3(BJ)": 187.5, "r²SCAN-D4": 183.6, "LC-ωPBE-D3(BJ)": 198.7, "CCSD(T)": 208.4, "ωB97M-V in C-PCM": 200.2}, {"member": "SiH(GeH₃)₂–GeH₃", "ωB97M-V": 170.9, "PBE0-D3(BJ)": 170.7, "r²SCAN-D4": 165.8, "LC-ωPBE-D3(BJ)": 183.9, "ωB97M-V in C-PCM": 193.2}, {"member": "GeH(SiH₃)₂–SiH₃", "ωB97M-V": 208.5, "PBE0-D3(BJ)": 203.9, "r²SCAN-D4": 196.1, "LC-ωPBE-D3(BJ)": 213.6, "ωB97M-V in C-PCM": 207.9}, {"member": "GeH(GeH₃)₂–GeH₃", "ωB97M-V": 193.0, "PBE0-D3(BJ)": 187.3, "r²SCAN-D4": 182.2, "LC-ωPBE-D3(BJ)": 197.1, "ωB97M-V in C-PCM": 210.7}]}]}